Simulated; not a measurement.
{"material": "Ibam Ba₂ZnBi₂(011) on Fm-3m K₂S(110)", "family": "junctions of semiconductors and insulators", "design": {"substrate": "K2S", "film": "Ba2ZnBi2", "fit": 1}, "method": "One abrupt interface between two stoichiometric slabs in vacuum, at 0 K, with the film strained to the substrate. Each crystal was relaxed beforehand in r²SCAN+rVV10 in VASP. The learned potential PET-MAD ranked its faces and endings, and with D3 chose the arrangement, and but for a ferromagnet set the film's thinning and inner displacements and each slab's far face, which DFT holds as they are. r²SCAN+rVV10 in our DFT code (PAW, 480 eV, dipole correction) relaxed up to 6 Å on each side of the interface, and the same atoms of each slab alone, for up to three pairs of endings. The values are those of the pair with the highest work of separation less what its two cuts cost in the potential. Band edges are those of the unstrained bulk crystals in HSE06, plus any spin–orbit shift from r²SCAN in VASP, lined up by the atoms' potentials in each slab's middle, and followed to the interface along any field there.", "check_against_measurements": {"summary": "The valence offsets were compared with published measurements on 103 pairs, whatever face was measured, and the conduction offsets on 40, many of them derived from measured gaps. They were 0.91 and 0.93 eV off (root mean square). Half of the valence offsets were within 0.38 eV, but 19 missed by over 1 eV, and the worst by 3.9 eV. Sorted afterwards, those with a face that is said to be made neutral by a partly filled plane, or with a warning of a field, did no better than predicting no change, and those with a gap of over 6 eV were about 1.2 eV off. The work and the dipole are unchecked. About a fifth of the library was added after this comparison: most of its magnets, ordered alloys and semimetals, every crystal of over 24 atoms, and those with Pr, Nd or a noble gas.", "properties": {"valence offset": {"bar": "missed, with a mean error in a change of 0.92 eV, against a bar of 0.35 and 1.76 for predicting no change", "least_change_taken_as_resolved": "0.95 eV"}, "conduction offset": {"bar": "missed, with a mean error in a change of 0.70 eV, against a bar of 0.35 and 1.42 for predicting no change", "least_change_taken_as_resolved": "0.95 eV"}}}, "known_limit": "Our DFT code often warns that a k-mesh, which is shifted off Γ, lacks the crystal's symmetry. For 107 bulk crystals with that warning, the HSE06 gaps were within 0.1 eV of VASP's. Its effect on the slabs is untested.", "warnings": ["Spin–orbit coupling may close or invert Ba₂ZnBi₂'s gap, which these edges don't allow for, so they may be out by a few tenths of an eV.", "Nothing tests whether the two crystals would react, or whether this interface could be grown. Other faces, endings or oxygen contents can give very different values."], "caution": "Some of these results are doubtful; see the notes after them.", "substrate": {"formula": "K2S", "space_group": "Fm-3m", "lattice_lengths_A": [7.365, 7.365, 7.365], "face": "(110)", "cells_in_the_ending": 1, "outer_planes_before_relaxing": "K₂S, K₂S at 2.6 Å", "hse06_gap_eV": 3.36, "spin_orbit_coupling_included": false, "bare_ionisation_energy_eV": 4.55, "bare_electron_affinity_eV": 1.19}, "film": {"formula": "Ba2ZnBi2", "space_group": "Ibam", "lattice_lengths_A": [7.304, 14.387, 7.094], "face": "(011)", "cells_in_the_ending": 1, "outer_planes_before_relaxing": "BaBi, Zn at 0.9 Å, BaBi at 1.7 Å", "hse06_gap_eV": 0.03, "spin_orbit_coupling_included": true, "bare_ionisation_energy_eV": 3.11, "bare_electron_affinity_eV": 3.08}, "fit": "2 cells of Ba₂ZnBi₂(011) on 3 of K₂S(110), with [100] along [001], in 115.1 Å² and 133 atoms; the film is strained by +0.8% and −2.6% in the plane and +1.0% along its normal", "values": {"valence_offset_eV": 2.85, "conduction_offset_eV": -0.47, "work_of_separation_J_per_m2": 0.52, "shortest_distance_across_A": 2.36, "interface_dipole_eV": 1.41, "alignment": "straddling (type I), with the lower conduction edge in Ba₂ZnBi₂ and the higher valence edge in Ba₂ZnBi₂"}, "standard_errors": {}, "definitions": {"valence_offset_eV": "The film's valence edge less the substrate's.", "conduction_offset_eV": "The film's conduction edge less the substrate's.", "work_of_separation_J_per_m2": "The energy to part the interface into two relaxed slabs, with the film still strained.", "shortest_distance_across_A": "The shortest distance between an atom of the substrate and one of the film.", "interface_dipole_eV": "How far joining raises the film's levels against the substrate's, from where a common vacuum level puts them."}, "search": ["the learned potential PET-MAD, with D3's dispersion, relaxed 32 placings, and has a work of separation of 0.56 J/m² for this one", "K₂S ends, before relaxing and in one cell of its face, in K₂S, K₂S at 2.6 Å", "Ba₂ZnBi₂ ends, before relaxing and in one cell of its face, in BaBi, Zn at 0.9 Å, BaBi at 1.7 Å"], "other_endings": [], "bonding": "shortest distance across 2.36 Å (Zn–S, the film's atom first); contacts within 1.17 times their covalent radii and 0.7 Å of both atoms' shortest: Zn–S 0.9 per nm² at 2.36 Å, Ba–S 1.7 per nm² at 2.99–3.24 Å, Bi–K 7.0 per nm² at 3.36–4.08 Å, Zn–K 0.9 per nm² at 3.50 Å, Ba–K 0.9 per nm² at 3.90 Å", "structure": {"cell_A": [[0.0, 7.365, 0.0], [-15.624, 0.0, 0.0], [0.0, 0.0, 53.76]], "symbols": "K K S K K S K K S K K S K K S K K S K K S K K S K K S K K S K K S K K S K K S K K S K K S K K S K K S K K S K K S K K S K K S Bi Ba Zn Ba Bi Bi Ba Zn Ba Bi Bi Ba Zn Ba Bi Bi Ba Zn Ba Bi Bi Ba Zn Ba Bi Bi Ba Zn Ba Bi Bi Ba Zn Ba Bi Bi Ba Zn Ba Bi Bi Ba Zn Ba Bi Bi Ba Zn Ba Bi Bi Ba Zn Ba Bi Bi Ba Zn Ba Bi Bi Ba Zn Ba Bi Bi Ba Zn Ba Bi", "substrate_atoms": 63, "positions_from_the_learned_potential_A": [[-7.81, 1.71, 7.38], [-7.81, 5.66, 7.37], [-10.42, 7.36, 7.54], [-10.42, 5.51, 10.01], [-10.42, 1.86, 10.0], [-7.82, 3.68, 9.89], [-7.81, 1.84, 12.55], [-7.81, 5.52, 12.55], [-10.42, 0.0, 12.55], [-10.42, 5.52, 15.16], [-10.42, 1.84, 15.16], [-7.81, 3.68, 15.16], [-7.81, 1.84, 17.76], [-7.81, 5.52, 17.76], [-10.42, 0.0, 17.76], [-10.32, 5.59, 20.28], [-10.45, 1.78, 20.29], [-7.95, 3.62, 20.36], [-7.66, 1.83, 23.01], [-7.71, 5.43, 22.86], [-10.25, 0.07, 23.06], [-2.61, 1.71, 7.38], [-2.61, 5.66, 7.37], [-5.21, 7.36, 7.54], [-5.21, 5.51, 10.01], [-5.21, 1.86, 10.0], [-2.61, 3.68, 9.89], [-2.6, 1.84, 12.55], [-2.6, 5.52, 12.55], [-5.21, 0.0, 12.55], [-5.21, 5.52, 15.16], [-5.21, 1.84, 15.16], [-2.6, 3.68, 15.16], [-2.6, 1.84, 17.76], [-2.6, 5.52, 17.76], [-5.21, 0.0, 17.76], [-5.23, 5.36, 20.19], [-5.26, 1.87, 20.25], [-2.57, 3.67, 20.38], [-2.96, 1.82, 22.95], [-2.83, 5.45, 23.0], [-5.28, 7.23, 22.54], [-13.02, 1.71, 7.38], [-13.02, 5.66, 7.37], [-0.0, 7.36, 7.54], [-0.0, 5.51, 10.01], [-0.0, 1.86, 10.0], [-13.03, 3.68, 9.89], [-13.02, 1.84, 12.55], [-13.02, 5.52, 12.55], [0.0, 0.0, 12.55], [0.0, 5.52, 15.16], [0.0, 1.84, 15.16], [-13.02, 3.68, 15.16], [-13.02, 1.84, 17.76], [-13.02, 5.52, 17.76], [0.0, 0.0, 17.76], [-0.1, 5.54, 20.39], [-15.53, 1.97, 20.46], [-12.91, 3.8, 20.45], [-11.17, 3.37, 23.26], [-13.09, 6.42, 22.35], [-0.29, 0.25, 23.02], [-11.42, 6.66, 46.39], [-11.69, 2.9, 46.07], [-9.3, 0.34, 45.29], [-14.45, 6.68, 44.52], [-14.77, 3.03, 44.38], [-9.87, 2.31, 43.11], [-10.21, 5.89, 42.83], [-7.72, 0.83, 42.1], [-13.06, 2.37, 41.34], [-13.33, 6.08, 41.18], [-8.39, 6.66, 39.78], [-8.66, 3.01, 39.62], [-14.01, 4.53, 38.88], [-11.53, 6.72, 38.12], [-11.81, 3.03, 37.98], [-14.66, 6.03, 36.56], [-7.12, 6.02, 36.42], [-12.46, 4.54, 35.65], [-10.0, 2.37, 34.91], [-10.27, 6.08, 34.76], [-13.14, 2.98, 33.35], [-13.41, 6.69, 33.2], [-10.95, 4.53, 32.46], [-8.47, 6.72, 31.69], [-8.75, 3.03, 31.55], [-11.61, 6.09, 30.18], [-11.83, 2.38, 29.92], [-9.54, 4.68, 29.05], [-14.73, 5.97, 28.54], [-7.36, 6.17, 28.26], [-10.03, 3.1, 26.7], [-10.36, 6.77, 26.17], [-7.64, 4.28, 26.19], [-14.14, 1.81, 25.29], [-13.46, 5.23, 25.47], [-3.61, 2.98, 46.39], [-3.87, 6.58, 46.07], [-1.49, 4.02, 45.29], [-6.64, 3.0, 44.52], [-6.96, 6.71, 44.38], [-2.06, 5.99, 43.11], [-2.4, 2.21, 42.83], [-15.53, 4.51, 42.1], [-5.24, 6.05, 41.34], [-5.51, 2.4, 41.18], [-0.57, 2.98, 39.78], [-0.84, 6.69, 39.62], [-6.19, 0.84, 38.88], [-3.72, 3.04, 38.12], [-4.0, 6.71, 37.98], [-6.85, 2.35, 36.56], [-14.94, 2.34, 36.42], [-4.65, 0.85, 35.65], [-2.19, 6.05, 34.91], [-2.46, 2.4, 34.76], [-5.33, 6.66, 33.35], [-5.6, 3.01, 33.2], [-3.14, 0.84, 32.46], [-0.66, 3.04, 31.69], [-0.94, 6.71, 31.55], [-3.79, 2.35, 30.13], [-4.1, 6.08, 29.97], [-1.49, 0.86, 29.21], [-6.97, 2.36, 28.63], [-15.0, 2.41, 28.51], [-2.21, 6.88, 26.78], [-2.44, 3.26, 27.03], [-0.18, 6.33, 25.01], [-5.37, 7.05, 25.53], [-5.37, 3.41, 25.14]], "relaxed_positions_A": [[-7.81, 1.71, 7.38], [-7.81, 5.66, 7.37], [-10.42, 7.36, 7.54], [-10.42, 5.51, 10.01], [-10.42, 1.86, 10.0], [-7.82, 3.68, 9.89], [-7.81, 1.84, 12.55], [-7.81, 5.52, 12.55], [-10.42, 0.0, 12.55], [-10.42, 5.52, 15.16], [-10.42, 1.84, 15.16], [-7.81, 3.68, 15.16], [-7.81, 1.84, 17.76], [-7.81, 5.52, 17.76], [-10.42, 0.0, 17.76], [-10.31, 5.59, 20.31], [-10.45, 1.78, 20.33], [-7.93, 3.62, 20.34], [-7.67, 1.82, 23.05], [-7.72, 5.43, 22.87], [-10.24, 0.04, 23.06], [-2.61, 1.71, 7.38], [-2.61, 5.66, 7.37], [-5.21, 7.36, 7.54], [-5.21, 5.51, 10.01], [-5.21, 1.86, 10.0], [-2.61, 3.68, 9.89], [-2.6, 1.84, 12.55], [-2.6, 5.52, 12.55], [-5.21, 0.0, 12.55], [-5.21, 5.52, 15.16], [-5.21, 1.84, 15.16], [-2.6, 3.68, 15.16], [-2.6, 1.84, 17.76], [-2.6, 5.52, 17.76], [-5.21, 0.0, 17.76], [-5.23, 5.36, 20.21], [-5.25, 1.87, 20.29], [-2.58, 3.67, 20.35], [-2.95, 1.82, 22.98], [-2.83, 5.44, 23.02], [-5.29, 7.23, 22.55], [-13.02, 1.71, 7.38], [-13.02, 5.66, 7.37], [-0.0, 7.36, 7.54], [-0.0, 5.51, 10.01], [-0.0, 1.86, 10.0], [-13.03, 3.68, 9.89], [-13.02, 1.84, 12.55], [-13.02, 5.52, 12.55], [0.0, 0.0, 12.55], [0.0, 5.52, 15.16], [0.0, 1.84, 15.16], [-13.02, 3.68, 15.16], [-13.02, 1.84, 17.76], [-13.02, 5.52, 17.76], [0.0, 0.0, 17.76], [-0.1, 5.55, 20.43], [-15.53, 1.99, 20.48], [-12.91, 3.81, 20.41], [-11.18, 3.38, 23.3], [-13.08, 6.43, 22.36], [-0.28, 0.25, 23.01], [-11.41, 6.66, 46.38], [-11.68, 2.9, 46.06], [-9.29, 0.34, 45.28], [-14.44, 6.68, 44.51], [-14.76, 3.03, 44.38], [-9.86, 2.31, 43.1], [-10.2, 5.89, 42.82], [-7.71, 0.83, 42.09], [-13.05, 2.37, 41.33], [-13.32, 6.08, 41.18], [-8.38, 6.66, 39.77], [-8.65, 3.01, 39.61], [-14.0, 4.52, 38.87], [-11.52, 6.72, 38.11], [-11.8, 3.03, 37.97], [-14.65, 6.03, 36.55], [-7.11, 6.02, 36.41], [-12.46, 4.53, 35.64], [-9.99, 2.37, 34.9], [-10.26, 6.08, 34.75], [-13.13, 2.97, 33.34], [-13.4, 6.69, 33.19], [-10.94, 4.52, 32.45], [-8.46, 6.72, 31.68], [-8.74, 3.03, 31.54], [-11.63, 6.09, 30.14], [-11.84, 2.37, 29.96], [-9.54, 4.64, 29.05], [-14.75, 5.99, 28.54], [-7.36, 6.17, 28.25], [-10.01, 3.06, 26.71], [-10.4, 6.74, 26.24], [-7.64, 4.29, 26.17], [-14.13, 1.8, 25.3], [-13.5, 5.18, 25.45], [-3.6, 2.97, 46.38], [-3.86, 6.58, 46.06], [-1.48, 4.02, 45.28], [-6.63, 2.99, 44.51], [-6.95, 6.71, 44.38], [-2.05, 5.99, 43.1], [-2.39, 2.21, 42.82], [-15.52, 4.51, 42.09], [-5.23, 6.05, 41.33], [-5.5, 2.4, 41.18], [-0.56, 2.97, 39.77], [-0.83, 6.69, 39.61], [-6.18, 0.84, 38.87], [-3.71, 3.04, 38.11], [-3.99, 6.71, 37.97], [-6.84, 2.35, 36.55], [-14.93, 2.34, 36.41], [-4.64, 0.85, 35.64], [-2.18, 6.05, 34.9], [-2.45, 2.4, 34.75], [-5.32, 6.66, 33.34], [-5.59, 3.01, 33.19], [-3.13, 0.84, 32.45], [-0.65, 3.04, 31.68], [-0.93, 6.71, 31.54], [-3.8, 2.35, 30.12], [-4.08, 6.08, 29.99], [-1.49, 0.87, 29.24], [-6.97, 2.35, 28.64], [-14.98, 2.41, 28.52], [-2.2, 6.92, 26.77], [-2.44, 3.24, 27.05], [-0.2, 6.34, 24.99], [-5.38, 7.04, 25.53], [-5.36, 3.41, 25.15]], "largest_force_eV_per_A": 0.057}, "notes_on_the_results": {"warnings": ["The interface has rearranged, moving an atom of K in K₂S by 2.4 Å and an atom of Zn in Ba₂ZnBi₂ by 2.1 Å. The work includes that, and another search could end elsewhere."]}, "run_times": ["structure search with the learned potential PET-MAD and D3 (133 atoms): 201 s on 16 vCPUs (AMD EPYC).", "r²SCAN+rVV10 potentials and edges of a bulk crystal in our DFT code, 2 runs (3 to 10 atoms): 11 to 13 s each on 16 vCPUs (AMD EPYC).", "HSE06 band edges of a bulk crystal in our DFT code, 2 runs (3 to 10 atoms): 8 to 21 s each on 16 vCPUs (AMD EPYC).", "r²SCAN+rVV10 relaxation of a slab in our DFT code, 3 runs (63 to 133 atoms): 81 to 242 s each on 16 vCPUs (AMD EPYC, Intel Xeon).", "r²SCAN+rVV10 single point of a slab in our DFT code, 3 runs (63 to 133 atoms): 45 to 290 s each on 16 vCPUs (AMD EPYC)."]}